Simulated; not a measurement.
{"formula": "K3ZrIr2O9", "space_group": "P6_3/mmc", "property": "magnetic ground state among collinear orders", "method": {"name": "r²SCAN", "program": "The DFT code, and the DFT code for spin–orbit coupling, in r²SCAN's locally collinear form", "known_error": "On oxides and halides that come out as metals without a U in our tests, it told rightly whether a magnet has a net moment or is an antiferromagnet in 25 of 44, and gave moments to 32 of 38 that have no magnetic order. Its competing phases and elements may have used any of our builds. Put on one zero, their energies agreed within 0.13 meV per atom in nine of ten, but about one magnetic run in fifty ended in another state."}, "notes": ["The moments are spins alone, and a site's is that within a sphere whose radius is about 0.4 of its atom's shortest bond. That holds only a third to three quarters of a 4d or 5d ion's spin.", "A label such as O2 counts that element's sites, in the structure's order.", "The values with spin–orbit coupling rest on a further run, with no atom moved and the spins started along c. All the others leave it out.", "Without a U, r²SCAN can turn an insulating oxide or halide with moments into a metal.", "The magnetic orders were compared without spin–orbit coupling, which is strong on Ir, and can change which is lowest.", "r²SCAN can give a metal moments that are too large, or that the real one lacks, and can choose the wrong order."], "caution": "Some of these results are doubtful; see the notes after them.", "values": {"magnetic_order": "antiferromagnetic", "kind_of_order_is_decided_in_this_method": true, "net_moment_μB_per_formula_unit": 0.0, "site_moments_μB": {"Ir": [0.73, -0.73], "O2": [0.18, -0.18]}, "with_spin_orbit": {"sizes_of_spin_moments_μB": {"Ir": 0.68, "O": {"from": 0.0, "to": 0.17}}}, "without_it_on_the_same_k_points": {"sizes_of_spin_moments_μB": {"Ir": 0.73, "O": {"from": 0.0, "to": 0.18}}}, "list_of_orders": [{"order": "the ground state's order (spins opposed in all of the Ir–Ir pairs at 2.73 Å and 2/3 at 5.52 Å)", "energy_meV_per_magnetic_atom": -60}, {"order": "spins opposed in all of the Ir–Ir pairs at 2.73 Å and none at 5.52 Å", "energy_meV_per_magnetic_atom": -57}, {"order": "spins opposed in all of the Ir–Ir pairs at 2.73 Å and all at 5.52 Å", "energy_meV_per_magnetic_atom": -45}, {"order": "spins opposed in none of the Ir–Ir pairs at 2.73 Å and all at 5.52 Å", "energy_meV_per_magnetic_atom": -38}, {"order": "parallel spins", "energy_meV_per_magnetic_atom": 0}]}, "structure": {"cell": {"a": 5.77, "c": 14.242}, "sites": [["K", "2b", 0, 0, 0.25], ["K", "4f", "1/3", "2/3", 0.1017], ["Zr", "2a", 0, 0, 0], ["Ir", "4f", "1/3", "2/3", 0.6535], ["O", "6h", 0.5239, 0.0478, 0.25], ["O", "12k", 0.1727, 0.3454, 0.5814]], "relaxed_in": "r²SCAN", "starting_structure": "a guess, made by putting other elements into another crystal's structure, and relaxing or resizing it with learned potentials"}, "ground_state": {"method": "r²SCAN", "program": "The DFT code, and the DFT code for spin–orbit coupling, in r²SCAN's locally collinear form", "energy_above_hull_meV_per_atom": 11}, "notes_on_the_results": {"notes": ["By their coarse meshes of k-points, the list's energies can be several meV off.", "Spins are opposed in all of the Ir–Ir pairs at 2.75 Å. The spins form alternating (102) layers, 1.1 to 1.5 Å apart.", "This is the lowest state found from 17 collinear starts. The list's distances and energies, per Ir, are from rougher runs with fewer k-points, on the structure relaxed from parallel spins. With the two compared states relaxed and with the full k-points, this state lies 68 meV per Ir below parallel spins. The list leaves out further states, from −31 up.", "In its magnetic order, a distortion shifts atoms by up to 0.02 Å, which is averaged out in the structure that is given.", "With spin–orbit coupling, Ir's spin density can point many ways within each atom, and r²SCAN has no unique form for that. The run with it takes the locally collinear form, which follows the spin's direction at each point. The gap and Ir's spin can depend strongly on that choice, and on the code. The projected form, which is the DFT code's default and takes only the spin along one axis, tends to give narrower gaps, and the multicollinear form wider ones. None is known to be the most accurate.", "The integral of the spin density's size, whatever its direction, is 3.42 μB per formula unit with the coupling and 3.60 without it."]}}